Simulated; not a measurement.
{"property": "wetting of a surface by a metal: the energies of its first pseudomorphic layers", "metal": "Al", "substrate": "Ag(110)", "series": ["Whole layers on Ag(110), by the metal", "Whole layers of Al, by the substrate"], "slab": "The slab was cut from the bulk crystal, and its lowest 3 atoms are held. Its cell has 11 atoms.", "method": "Plane-wave PAW DFT, with a dipole correction, a 17×12 k-mesh shifted off Γ and 0.15 eV of Gaussian smearing, from which the energies are extrapolated to none. r²SCAN+rVV10 (cutoff 450 eV) chose the structures. PBEsol (420 eV), rev-vdW-DF2 (420 eV) and RPBE (420 eV) relaxed those again wherever they give a value, with no wider search. Each of these has its own lattice constant. In the DFT code each final energy had a search for lower electronic states with collinear spins, which doesn't try every magnetic order. There is no spin–orbit, zero-point or thermal term, and no vibrations were calculated. The free atom is in each method's lowest state, which needn't be the real atom's.", "search": "Each layer has one atom in the face's smallest cell. It was relaxed from each deep hollow of the best stack so far. The stacks of two and three were also built whole on the clean slab, with each layer in either of its two deepest places, and relaxed. Each method then relaxed the best again from a shifted start with no symmetry, while the other places may be saddles. The buried layer began as the first, with its atom and the substrate's top one swapped. The face's smallest cell allows nothing with a longer period, such as a slightly denser or looser layer, a dislocation, a ripple, or an alloy or antiferromagnetic order within a layer, any of which could lie lower. The clean face is unreconstructed too, which favours wetting where the real one reconstructs.", "definitions": "A layer's energy is the best stack's with it less the best without it, for each atom, over the unstrained bulk metal. If the first is negative, a whole layer is lower than large islands on this bare surface, so the metal wets it in equilibrium. If it's positive, this pseudomorphic layer alone doesn't wet.", "known_errors": "This method missed our own mark against measurements. In r²SCAN+rVV10 the first layer's sign gave the observed growth in 29 of 35 pairs, and wrongly said 'wets' in 1 and 'does not wet' in 5, while guessing that metals alone are wetted gets 29. Most of the latter misses are cobalt's. Real growth needn't be in equilibrium, and no nitride or carbide was among those pairs. On twelve of their own faces, metals' layers, which should be zero, were within 0.04 eV of it (about 1% of their cohesive energies). The smallest cell can hold a layer that isn't stable. ", "layers'_energies_over_the_bulk_metal_eV": {"layer 1": {"r²SCAN+rVV10": -0.13, "PBEsol": -0.23, "rev-vdW-DF2": -0.18, "RPBE": 0.05}, "layer 2": {"r²SCAN+rVV10": 0.04, "PBEsol": 0.03, "rev-vdW-DF2": 0.02, "RPBE": 0.09}, "layer 3": {"r²SCAN+rVV10": -0.12, "PBEsol": -0.11, "rev-vdW-DF2": -0.1, "RPBE": -0.1}}, "agreement_on_the_sign": {"layer 1": "the methods disagree", "layer 2": "too close to tell, as a value is within 0.04 eV of zero", "layer 3": "all 4 methods agree"}, "first_layer's_change_of_the_surface_energy_J_per_m2": {"r²SCAN+rVV10": -0.18, "PBEsol": -0.32, "rev-vdW-DF2": -0.25, "RPBE": 0.07}, "first_layer's_binding_against_free_atoms_eV": {"r²SCAN+rVV10": 3.87, "PBEsol": 4.04, "rev-vdW-DF2": 3.53, "RPBE": 3.1}, "first_layer_buried_under_the_substrate's_top_layer_over_lying_on_it_eV": {"r²SCAN+rVV10": 0.0, "PBEsol": -0.06, "rev-vdW-DF2": -0.03, "RPBE": -0.17}, "free_atom's_unpaired_electrons": {"r²SCAN+rVV10": 1.0, "PBEsol": 1.0, "rev-vdW-DF2": 1.0, "RPBE": 1.0}, "bulk_metal_cohesive_energy_eV": {"r²SCAN+rVV10": 3.74, "PBEsol": 3.81, "rev-vdW-DF2": 3.35, "RPBE": 3.16}, "in_r²SCAN+rVV10": {"surface_cell_ang": [[2.883, 0.0], [0.0, 4.077]], "bulk_metal": "fcc, with a = 3.990 Å", "principal_strains_of_the_layers_percent": {"against its own fcc (110)": [2.2, 2.2]}, "clean_slab": {"work_function_eV": 4.12}, "with 1 layer": {"neighbours_beneath_from_the_first_layer_up": ["1 Ag at 2.68 Å and 4 Ag at 2.70 Å, and straight above Ag at a depth of 2.68 Å"], "bader_charges_from_the_first_layer_up_e": [0.8], "Hirshfeld_moments_from_the_first_layer_up_muB": [0.0], "work_function_eV": 4.25, "atoms_ang": ["Ag 0.000 0.000 2.000", "Ag 1.441 2.038 3.441", "Ag 0.000 0.000 4.883", "Ag 1.441 2.038 6.326", "Ag 0.000 0.000 7.770", "Ag 1.441 2.038 9.211", "Ag 0.000 0.000 10.659", "Ag 1.441 2.038 12.093", "Ag 0.000 0.000 13.556", "Ag 1.441 2.038 14.952", "Ag 0.000 0.000 16.594", "Al 1.441 2.038 17.633"]}, "with 2 layers": {"neighbours_beneath_from_the_first_layer_up": ["1 Ag at 2.84 Å and 4 Ag at 2.85 Å, and straight above Ag at a depth of 2.84 Å", "1 Ag at 2.73 Å and 4 Al at 2.84 Å, and straight above Ag at a depth of 2.73 Å"], "bader_charges_from_the_first_layer_up_e": [0.48, 0.15], "Hirshfeld_moments_from_the_first_layer_up_muB": [0.0, 0.0], "work_function_eV": 4.32, "atoms_ang": ["Ag 0.000 0.000 2.000", "Ag 1.441 2.038 3.441", "Ag 0.000 0.000 4.883", "Ag 1.442 2.038 6.329", "Ag 0.001 0.000 7.779", "Ag 1.444 2.038 9.215", "Ag 0.003 0.000 10.668", "Ag 1.444 2.038 12.106", "Ag 0.003 0.000 13.555", "Ag 1.445 2.038 14.998", "Ag 0.004 0.000 16.464", "Al 1.445 2.038 17.838", "Al 2.884 4.077 19.189"]}, "with 3 layers": {"neighbours_beneath_from_the_first_layer_up": ["1 Ag at 2.72 Å and 4 Ag at 2.77 Å, and straight above Ag at a depth of 2.72 Å", "1 Ag at 2.73 Å and 4 Al at 2.93 Å, and straight above Ag at a depth of 2.73 Å", "1 Al at 2.75 Å and 4 Al at 2.78 Å, and straight above Al at a depth of 2.75 Å"], "bader_charges_from_the_first_layer_up_e": [0.65, 0.29, -0.08], "Hirshfeld_moments_from_the_first_layer_up_muB": [0.0, 0.0, 0.0], "work_function_eV": 4.17, "atoms_ang": ["Ag 0.000 0.000 2.000", "Ag 1.441 2.038 3.441", "Ag 0.000 0.000 4.883", "Ag 1.442 2.038 6.326", "Ag 0.002 0.000 7.776", "Ag 1.444 2.038 9.217", "Ag 0.003 0.000 10.666", "Ag 1.445 2.038 12.108", "Ag 0.004 0.000 13.562", "Ag 1.446 2.038 14.991", "Ag 0.005 0.000 16.513", "Al 1.448 2.038 17.715", "Al 2.892 4.077 19.246", "Al 4.336 6.116 20.469"]}, "with the buried layer": {"top_atoms_ang": ["Ag 0.012 0.000 13.596", "Ag 1.454 2.039 14.889", "Al -1.428 0.000 16.617", "Ag 2.896 2.039 17.427"]}}, "run_times": ["r²SCAN+rVV10 relaxation of a bulk metal in the DFT code, 2 runs (1 atoms): 7 to 8 s each on 8 vCPUs (AMD EPYC).", "r²SCAN+rVV10 relaxation of a clean slab (11 atoms): 136 s on 16 vCPUs (AMD EPYC).", "r²SCAN+rVV10 relaxation of whole layers, with the search for lower states, in the DFT code, 19 runs (12 to 14 atoms): 146 to 621 s each on 8 vCPUs (AMD EPYC, Intel Xeon).", "r²SCAN+rVV10 relaxation of whole layers from a shifted start, with no symmetry, in the DFT code, 6 runs (12 to 14 atoms): 70 to 209 s each on 8 vCPUs (AMD EPYC).", "PBEsol relaxation of a bulk metal in the DFT code, 2 runs (1 atoms): 5 to 8 s each on 8 vCPUs (AMD EPYC).", "PBEsol relaxation of a clean slab (11 atoms): 12 s on 16 vCPUs (AMD EPYC).", "PBEsol relaxation of whole layers, with the search for lower states, in the DFT code, 5 runs (12 to 14 atoms): 63 to 98 s each on 8 vCPUs (AMD EPYC).", "PBEsol relaxation of whole layers from a shifted start, with no symmetry, in the DFT code, 5 runs (12 to 14 atoms): 41 to 167 s each on 8 vCPUs (AMD EPYC, Intel Xeon).", "rev-vdW-DF2 relaxation of a bulk metal in the DFT code, 2 runs (1 atoms): 6 s each on 8 vCPUs (AMD EPYC).", "rev-vdW-DF2 relaxation of a clean slab (11 atoms): 14 s on 16 vCPUs (AMD EPYC).", "rev-vdW-DF2 relaxation of whole layers, with the search for lower states, in the DFT code, 5 runs (12 to 14 atoms): 74 to 146 s each on 8 vCPUs (AMD EPYC).", "rev-vdW-DF2 relaxation of whole layers from a shifted start, with no symmetry, in the DFT code, 5 runs (12 to 14 atoms): 47 to 109 s each on 8 vCPUs (AMD EPYC).", "RPBE relaxation of a bulk metal in the DFT code, 2 runs (1 atoms): 6 to 8 s each on 8 vCPUs (AMD EPYC).", "RPBE relaxation of a clean slab (11 atoms): 14 s on 16 vCPUs (AMD EPYC).", "RPBE relaxation of whole layers, with the search for lower states, in the DFT code, 6 runs (12 to 14 atoms): 67 to 140 s each on 8 vCPUs (AMD EPYC).", "RPBE relaxation of whole layers from a shifted start, with no symmetry, in the DFT code, 5 runs (12 to 14 atoms): 49 to 192 s each on 8 vCPUs (AMD EPYC).", "r²SCAN+rVV10 single point of a clean slab, with the search for lower states, in the DFT code (11 atoms): 84 s on 16 vCPUs (AMD EPYC).", "r²SCAN+rVV10 states of a free atom in the DFT code (1 atoms): 222 s on 8 vCPUs (AMD EPYC).", "PBEsol single point of a clean slab, with the search for lower states, in the DFT code (11 atoms): 49 s on 16 vCPUs (AMD EPYC).", "PBEsol states of a free atom in the DFT code (1 atoms): 65 s on 8 vCPUs (AMD EPYC).", "rev-vdW-DF2 single point of a clean slab, with the search for lower states, in the DFT code (11 atoms): 51 s on 16 vCPUs (AMD EPYC).", "rev-vdW-DF2 states of a free atom in the DFT code (1 atoms): 147 s on 8 vCPUs (AMD EPYC).", "RPBE single point of a clean slab, with the search for lower states, in the DFT code (11 atoms): 44 s on 16 vCPUs (AMD EPYC).", "RPBE states of a free atom in the DFT code (1 atoms): 41 s on 8 vCPUs (AMD EPYC)."]}